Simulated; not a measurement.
{"title": "Diffusion of Cu through TiB₂, as an interstitial", "series": ["Cu in conducting borides, oxides and phosphides, between the sites", "Guests in TiB₂, between the sites"], "method": "Plane-wave PAW DFT in our DFT code, in a neutral periodic cell of the ideal crystal, of fixed size, at 0 K, with no zero-point energy or spin–orbit coupling. The learned potential PET-OMat-S 1.0 proposed starting structures, and gives none of the values. r²SCAN relaxed them with quicker settings: a 2×2×2 k-mesh, a smearing of 0.2 eV, coarser grids, larger cores for a host's late metals, and plane waves that fade out around 390 eV. r²SCAN's energies are single points at those structures, on a 6×6×5 mesh (interpolated from a coarser one) with that cutoff at 450 eV and a search for lower electronic and magnetic states, and are extrapolated from a smearing of 0.1 eV to none. PBEsol, RPBE and optB86b-vdW gave single points on the coarse mesh, with spin only where r²SCAN has moments and with those structures stretched to each one's own lattice, and take r²SCAN's correction for the mesh. HSE06 did likewise at r²SCAN's lattice, for r²SCAN's lowest form and highest saddle alone, though a hybrid on so coarse a mesh is unreliable in a conductor.", "search": "The potential found 12 forms and tried 56 paths between them. r²SCAN then made 16 relaxations, screened the saddles that could matter by single points, and made 4 climbing-image elastic bands, from bent starts. No saddle's vibrations were calculated. The search lets the guest push out a host atom that stays near, but adds no other defect to the ideal crystal. This is diffusion through the perfect lattice, while in a real film grain boundaries are often much faster.", "definitions": "The migration barrier is the highest saddle of the lowest path found on which the guest can travel without end, over the defect's lowest form. The highest saddle over the guest's own element is the solution energy plus the barrier. The guest comes from face-centred cubic Cu. A relaxation volume is by how much the defect would swell the crystal at a fixed shape (which the bulk modulus also assumes), and directions are on the conventional cell's three axes.", "known_errors": "Interstitials' barriers in compounds haven't been checked against measurements. In tests, a final mesh 1.6 times as dense moved 9 barriers by 0.01 eV on average (0.4% of their size, and 0.03 eV at most), and 21 vacancies' formation energies by 0.03 eV on average (1.4% of their size, and 0.13 eV at most). Cells of twice the size moved 14 barriers by 0.09 eV on average (3.0% of their size, and 0.39 eV at most), and 12 vacancies' formation energies by 0.07 eV on average (2.3% of their size, and 0.29 eV at most). VASP in our DFT code's place moved 7 barriers by 0.01 eV on average (0.3% of their size, and 0.02 eV at most), and 4 vacancies' formation energies by 0.01 eV on average (0.3% of their size, and 0.02 eV at most). The search can miss a lower path or form. Of 53 routes that a test searched again, twice as hard and with other potentials, 4 ended with a saddle or a resting form over 0.1 eV lower, and 2 with one that much higher, by up to 23% of the barrier. ", "host": {"name": "TiB₂", "structure": "AlB₂ type", "space_group": "P6/mmm (191)", "r²SCAN lattice constants, Å": [3.025, 3.025, 3.222], "r²SCAN bulk modulus, GPa": 263, "supercell": "192 sites, at least 12.1 Å from their images", "formation energy, eV per atom": {"r²SCAN": -1.12, "PBEsol": -1.13, "RPBE": -1.04, "optB86b-vdW": -1.1}, "r²SCAN mean Bader charges, e": {"Ti": 1.54, "B": -0.77}, "r²SCAN chemical potentials, in eV from the pure elements'": {"Ti-rich": {"Ti": 0.0, "B": -1.68}, "B-rich": {"Ti": -3.36, "B": 0.0}}}, "values": {"migration barrier, eV": {"r²SCAN": 1.01, "PBEsol": 1.04, "RPBE": 1.04, "optB86b-vdW": 0.96, "HSE06": 1.12}, "solution energy, eV": {"r²SCAN": 8.04, "PBEsol": 7.93, "RPBE": 7.88, "optB86b-vdW": 7.93}, "highest saddle over the guest's own element, eV": {"r²SCAN": 9.04, "PBEsol": 8.98, "RPBE": 8.92, "optB86b-vdW": 8.89}, "directions": "That barrier is for travel within the (0 0 1) plane or any equivalent.", "migration barrier in all three dimensions, eV": {"r²SCAN": 1.83, "PBEsol": 1.72, "RPBE": 1.75, "optB86b-vdW": 1.7}, "with the guest never resting on a host atom's site": {"lowest such form over the lowest of all, eV": {"r²SCAN": 0.63, "PBEsol": 0.61, "RPBE": 0.63, "optB86b-vdW": 0.55}, "migration barrier from that form, eV": {"r²SCAN": 0.38, "PBEsol": 0.43, "RPBE": 0.41, "optB86b-vdW": 0.41}}, "agreement": "r²SCAN, PBEsol, RPBE and optB86b-vdW put the migration barrier from 0.96 to 1.04 eV, a spread of 8% of r²SCAN's value."}, "rates": {"about": "Each is log₁₀ of a rate in s⁻¹, as ν exp(−E/kT) with that functional's energy. ν is 3 THz, the frequency in a sine-shaped well of the limiting hop's r²SCAN height, length and mass. That leaves out the entropy and the number of equivalent hops, which can add two or more decades, and an error of 0.1 eV is 0.75 decades at 400 °C.", "one interstitial's passages over the highest saddle": {"100 °C": {"r²SCAN": -1.1, "PBEsol": -1.6, "RPBE": -1.6, "optB86b-vdW": -0.4}, "400 °C": {"r²SCAN": 5.0, "PBEsol": 4.7, "RPBE": 4.7, "optB86b-vdW": 5.3}, "800 °C": {"r²SCAN": 7.8, "PBEsol": 7.6, "RPBE": 7.6, "optB86b-vdW": 8.0}}}, "the lowest form, in r²SCAN": {"form": "The guest is on a site of B, 0.05 Å from its centre. An atom of B (2.0 Å from the guest) lies off the sites, 1.71 Å from an atom of B.", "guest's nearest atoms' distances, Å": {"B": [1.89, 1.91, 1.91, 1.96], "Ti": [2.41, 2.46]}, "guest's Bader charge, e": -0.62, "guest's Bader volume, Å³": 10.8, "guest's moment, μB": 0.0, "relaxation volume, Å³": 17.7, "atoms around the guest (x y z from it, Å)": "B 1.64 0.94 0.03; B -1.65 0.97 0.06; B 0.02 -1.91 0.06; B 0.98 0.57 -1.60; Ti -1.56 -0.90 -1.60; Ti -1.55 -0.90 1.68; Ti 1.56 -0.91 1.69; Ti -0.01 1.80 1.69; Ti 1.69 -1.19 -1.58; Ti -0.19 2.06 -1.58; B -3.06 0.01 0.05; B -1.52 -2.65 0.05; B 1.51 2.68 0.08; B 3.08 -0.03 0.08; B 0.02 0.01 -3.09; B 1.53 -2.69 0.10; B -1.57 2.67 0.10; B 0.00 0.00 3.25; B -3.02 -1.75 0.05"}, "the highest saddle, in r²SCAN": {"on a hop in which": "the guest moves 1.74 Å", "guest's nearest atoms' distances, Å": {"B": [1.97, 1.97, 1.97, 1.97], "Ti": [2.01, 2.01]}, "guest's Bader charge, e": -0.32, "guest's Bader volume, Å³": 9.6, "guest's moment, μB": 0.0, "relaxation volume, Å³": 17.2, "atoms around the guest (x y z from it, Å)": "B -0.78 0.45 -1.75; B 0.78 -0.45 -1.75; B -0.78 0.45 1.75; B 0.78 -0.45 1.75; Ti 1.00 1.74 0.00; Ti -1.00 -1.74 0.00; Ti -2.26 1.31 0.00; Ti 2.26 -1.31 0.00; B -0.74 2.21 -1.64; B -2.29 -0.47 -1.64; B 2.29 0.47 -1.64; B 0.74 -2.21 -1.64; B -0.74 2.21 1.64; B -2.29 -0.47 1.64; B 2.29 0.47 1.64; B 0.74 -2.21 1.64"}, "path": {"about": "Energies here are r²SCAN's with the quicker settings, over form A, which is the lowest with the final ones. These hops can be repeated without end, and each round advances the guest by 1.51 Å along [1 0 0] on average.", "forms": {"A": {"energy, eV": 0.0, "form": "The guest is on a site of B, 0.05 Å from its centre. An atom of B (2.0 Å from the guest) lies off the sites, 1.71 Å from an atom of B."}, "B": {"energy, eV": 0.66, "form": "The guest lies off the sites, 1.61 Å from the nearest."}}, "hops": [{"from": "B", "to": "B", "in which": "the guest moves 1.74 Å", "top, eV": 1.03}]}, "run_times": ["r²SCAN relaxation of the perfect supercell, in our DFT code (192 atoms): 76 s on 16 vCPUs (AMD EPYC).", "r²SCAN single points at the full cutoff, on the fine mesh with a search for lower electronic states, and on the coarse mesh, in our DFT code, 5 runs (192 to 193 atoms): 765 to 1,422 s each on 16 vCPUs (AMD EPYC, Intel Xeon).", "single points in PBEsol, RPBE, optB86b-vdW, in our DFT code, 2 runs (192 to 193 atoms): 139 to 661 s each on 8 vCPUs (AMD EPYC).", "relaxations of a reference crystal or molecule in each functional, in our DFT code, 8 runs (1 to 36 atoms): 7 to 37 s each on 8 vCPUs (AMD EPYC).", "a search for forms and paths with the learned potential PET-OMat-S 1.0, which only proposes structures (193 atoms): 1,418 s on 8 vCPUs (AMD EPYC).", "a stretch of the search for the lowest path, which is many r²SCAN relaxations and elastic bands, in our DFT code (193 atoms): 2,710 s on 16 vCPUs (AMD EPYC).", "single points in HSE06, in our DFT code (193 atoms): 66 s on one H200."]}